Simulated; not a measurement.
{"series": "The antiphase boundary on (1 1 0) in zinc-blende InP, by free carriers", "what_changes": "the free carriers", "about": "These values are gathered from the members' own records, and the series may have further members that aren't given here. A pair of members is compared in the methods that have both. The methods disagree on it if two put it in opposite orders, each by more than any stated margin, and it's otherwise too close to tell if one is within that margin. Signs are counted likewise. A percentage is null where the mean size is within the margin. Agreement between methods doesn't show that they're right.", "quantities": [{"quantity": "the fault's energy, in mJ/m²", "methods_and_checks": [{"for": ["10×10²⁰ free electrons per cm³", "2×10²⁰ free electrons per cm³", "2×10²⁰ free holes per cm³", "10×10²⁰ free holes per cm³"], "about": "r²SCAN relaxed a member in the DFT code, with plane waves and PAW, and any other functional is a single point on that structure, scaled to its own volume but for HSE06 and TASK. The carriers have a uniform background of opposite charge in place of dopants, in the neutral crystal's lattice. The smearing weakens their binding, and a deep level can draw only on the carriers of this short cell. Boundaries of this sort haven't been checked against measurements. The effect of strain or of carriers hasn't been checked against measurements."}, {"for": ["none"], "about": "r²SCAN relaxed a member in the DFT code, with plane waves and PAW, and any other functional is a single point on that structure, scaled to its own volume but for HSE06 and TASK. Boundaries of this sort haven't been checked against measurements."}], "members": [{"member": "10×10²⁰ free electrons per cm³", "note": "In HSE06 the DFT code warned of excitonic_instability. That is a numerical caution on a cell with little or no gap, and not a finding.", "r2SCAN": 424.0, "HSE06": 417.0, "PBEsol": 342.0, "LDA": 333.0}, {"member": "2×10²⁰ free electrons per cm³", "note": "In HSE06 the DFT code warned of excitonic_instability. That is a numerical caution on a cell with little or no gap, and not a finding.", "r2SCAN": 466.0, "HSE06": 463.0, "PBEsol": 380.0, "LDA": 372.0}, {"member": "none", "r2SCAN": 474.0, "HSE06": 469.0, "PBEsol": 387.0, "LDA": 381.0}, {"member": "2×10²⁰ free holes per cm³", "note": "In HSE06 the DFT code warned of excitonic_instability. That is a numerical caution on a cell with little or no gap, and not a finding.", "r2SCAN": 439.0, "HSE06": 430.0, "PBEsol": 358.0, "LDA": 354.0}, {"member": "10×10²⁰ free holes per cm³", "note": "In HSE06 the DFT code warned of excitonic_instability. That is a numerical caution on a cell with little or no gap, and not a finding.", "r2SCAN": 335.0, "HSE06": 304.0, "PBEsol": 271.0, "LDA": 271.0}], "agreement": {"margin": 2.0, "all methods": {"on_each_member's_sign": {"agree": 5, "disagree": 0}, "on_each_pair's_order": {"agree": 10, "disagree": 0}}, "HSE06 against r2SCAN": {"on_each_member's_sign": {"agree": 5, "disagree": 0}, "on_each_pair's_order": {"agree": 10, "disagree": 0}, "mean_difference": -11.0, "mean_absolute_difference_as_percent_of_the_mean_size": 2.6, "mean_absolute_difference_in_changes_between_members_as_percent_of_their_mean_size": 18.8}, "PBEsol against r2SCAN": {"on_each_member's_sign": {"agree": 5, "disagree": 0}, "on_each_pair's_order": {"agree": 10, "disagree": 0}, "mean_difference": -80.0, "mean_absolute_difference_as_percent_of_the_mean_size": 18.7, "mean_absolute_difference_in_changes_between_members_as_percent_of_their_mean_size": 15.9}, "LDA against r2SCAN": {"on_each_member's_sign": {"agree": 5, "disagree": 0}, "on_each_pair's_order": {"agree": 10, "disagree": 0}, "mean_difference": -85.4, "mean_absolute_difference_as_percent_of_the_mean_size": 20.0, "mean_absolute_difference_in_changes_between_members_as_percent_of_their_mean_size": 21.2}}}]}